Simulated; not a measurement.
{"material": "Cc Ga₂Se₃(010) on F-43m BP(110)", "family": "junctions of semiconductors and insulators", "design": {"substrate": "BP", "film": "Ga2Se3", "fit": 1}, "method": "One abrupt interface between two stoichiometric slabs in vacuum, at 0 K, with the film strained to the substrate. Indices are on the axes of each space group's standard setting. Each crystal was relaxed beforehand in r²SCAN+rVV10 in VASP. The learned potential PET-MAD ranked its faces and endings, and with D3 chose the arrangement, and but for magnetic metals and some other magnets set the film's thinning and inner displacements and each slab's far face, which DFT holds as they are. r²SCAN+rVV10 in our DFT code (PAW, 480 eV, dipole correction) relaxed up to 6 Å on each side of the interface, and the same atoms of each slab alone, for up to three pairs of endings. The values are those of the pair with the highest work of separation less the cost of its two cuts, which is the potential's less what the bare slabs gain in DFT. Band edges are those of the unstrained bulk crystals in HSE06, plus any spin–orbit shift from r²SCAN in VASP, lined up by the atoms' potentials in each slab's middle, and followed to the interface along any field there.", "check_against_measurements": {"summary": "The valence offsets were compared with published measurements on 103 pairs, whatever face was measured, and the conduction offsets on 40, many of them derived from measured gaps. They were 0.91 and 0.93 eV off (root mean square). Half of the valence offsets were within 0.38 eV, but 19 missed by over 1 eV, and the worst by 3.9 eV. Sorted afterwards, those with a face that is said to be made neutral by a partly filled plane, or with a warning of a field, did no better than predicting no change, and those with a gap of over 6 eV were about 1.2 eV off. The work and the dipole are unchecked. About a fifth of the library was added after this comparison: most of its magnets, ordered alloys and semimetals, every crystal of over 24 atoms, and those with Pr, Nd or a noble gas.", "properties": {"valence offset": {"bar": "missed, with a mean error in a change of 0.92 eV, against a bar of 0.35 and 1.76 for predicting no change", "least_change_taken_as_resolved": "0.95 eV"}, "conduction offset": {"bar": "missed, with a mean error in a change of 0.70 eV, against a bar of 0.35 and 1.42 for predicting no change", "least_change_taken_as_resolved": "0.95 eV"}}}, "known_limit": "Our DFT code often warns that a k-mesh, which is shifted off Γ, lacks the crystal's symmetry. For 107 bulk crystals with that warning, the HSE06 gaps were within 0.1 eV of VASP's. Its effect on the slabs is untested.", "warnings": ["Nothing tests how far the two crystals would react in time, or whether this interface could be grown. Other faces, endings or oxygen contents can give very different values."], "caution": "Some of these results are doubtful; see the notes after them.", "substrate": {"formula": "BP", "space_group": "F-43m", "lattice_lengths_A": [4.527, 4.527, 4.527], "face": "(110)", "cells_in_the_ending": 1, "outer_planes_before_relaxing": "BP, BP at 1.6 Å", "on_the_relaxed_bare_face": "each element's outermost atom lies at a depth of 0.0 Å for P and 0.5 Å for B", "hse06_gap_eV": 1.95, "r2scan_rvv10_gap_without_spin_orbit_coupling_eV": 1.38, "spin_orbit_coupling_included": false, "bare_ionisation_energy_eV": 6.09, "bare_electron_affinity_eV": 4.14}, "film": {"formula": "Ga2Se3", "space_group": "Cc", "lattice_lengths_A": [6.68, 11.665, 6.658], "face": "(010)", "cells_in_the_ending": 1, "outer_planes_before_relaxing": "GaSe₂, Ga₂Se₂ at 2.0 Å", "on_the_relaxed_bare_face": "each element's outermost atom lies at a depth of 0.0 Å for Se and 0.6 Å for Ga", "note": "The lattice lengths are the unstrained crystal's, and the bare levels the strained film's.", "hse06_gap_eV": 2.06, "r2scan_rvv10_gap_without_spin_orbit_coupling_eV": 1.6, "spin_orbit_coupling_included": true, "bare_ionisation_energy_eV": 5.83, "bare_electron_affinity_eV": 3.77}, "fit": "2 cells of Ga₂Se₃(010) on 6 of BP(110), with [101] along [1-1-1], in 86.9 Å² and 248 atoms; the film is strained by +2.3% and +0.9% in the plane and −0.8% along its normal", "values": {"valence_offset_eV": -0.79, "conduction_offset_eV": -0.68, "work_of_separation_J_per_m2": 0.85, "shortest_distance_across_A": 2.05, "interface_dipole_eV": -1.05, "alignment": "staggered (type II), with the lower conduction edge in Ga₂Se₃ and the higher valence edge in BP"}, "standard_errors": {}, "definitions": {"valence_offset_eV": "The film's valence edge less the substrate's.", "conduction_offset_eV": "The film's conduction edge less the substrate's.", "work_of_separation_J_per_m2": "The energy to part the interface into two relaxed slabs, with the film still strained.", "shortest_distance_across_A": "The shortest distance between an atom of the substrate and one of the film.", "interface_dipole_eV": "How far joining raises the film's levels against the substrate's, from where a common vacuum level puts them."}, "search": ["the learned potential PET-MAD, with D3's dispersion, relaxed 32 placings, and has a work of separation of 0.85 J/m² for this one", "BP ends, before relaxing and in one cell of its face, in BP, BP at 1.6 Å", "Ga₂Se₃ ends, before relaxing and in one cell of its face, in GaSe₂, Ga₂Se₂ at 2.0 Å"], "other_endings": [], "bonding": "shortest distance across 2.05 Å (Se–B, the film's atom first); contacts within 1.17 times their covalent radii and 0.7 Å of both atoms' shortest: Se–B 4.6 per nm² at 2.05–2.25 Å, Ga–B 1.2 per nm² at 2.10 Å, Ga–P 2.3 per nm² at 2.31–2.49 Å, Se–P 1.2 per nm² at 2.42 Å", "structure": {"cell_A": [[6.402, 4.527, 0.0], [-6.402, 9.054, 0.0], [0.0, 0.0, 57.6]], "symbols": "B P B P B P B P B P B P B P B P B P B P B P B P B P B P B P B P B P B P B P B P B P B P B P B P B P B P B P B P B P B P B P B P B P B P B P B P B P B P B P B P B P B P B P B P B P B P B P B P B P B P B P B P B P B P B P B P B P B P B P B P B P B P B P B P B P B P B P B P B P B P B P B P B P B P B P B P B P B P B P B P B P B P B P B P Se Se Ga Se Ga Ga Se Ga Se Se Se Se Ga Se Ga Ga Se Ga Se Se Se Se Ga Se Ga Ga Se Ga Se Se Se Se Ga Se Ga Ga Se Ga Se Se Se Se Ga Se Ga Ga Se Ga Se Se Se Se Ga Se Ga Ga Se Ga Se Se Se Se Ga Se Ga Ga Se Ga Se Se Se Se Ga Se Ga Ga Se Ga Se Se", "substrate_atoms": 168, "positions_from_the_learned_potential_A": [[-1.6, 6.56, 7.21], [-3.2, 5.61, 6.74], [-3.2, 4.53, 8.46], [-1.6, 7.95, 8.48], [-1.6, 6.79, 10.09], [-3.2, 5.66, 10.08], [-3.2, 4.53, 11.69], [-1.6, 7.92, 11.69], [-1.6, 6.79, 13.29], [-3.2, 5.66, 13.29], [-3.2, 4.53, 14.89], [-1.6, 7.92, 14.89], [-1.6, 6.79, 16.49], [-3.2, 5.66, 16.49], [-3.2, 4.53, 18.09], [-1.6, 7.92, 18.09], [-1.6, 6.79, 19.69], [-3.2, 5.66, 19.69], [-3.2, 4.53, 21.29], [-1.6, 7.92, 21.29], [-1.6, 6.79, 22.88], [-3.2, 5.66, 22.89], [3.19, 9.05, 24.5], [-1.61, 7.9, 24.49], [-1.62, 6.73, 26.07], [-3.23, 5.63, 26.11], [3.2, 9.0, 27.74], [-1.61, 7.95, 27.58], [-1.6, 11.08, 7.21], [-3.2, 10.14, 6.74], [-3.2, 9.06, 8.46], [4.8, 3.43, 8.48], [-1.6, 11.32, 10.09], [-3.2, 10.18, 10.08], [-3.2, 9.05, 11.69], [-1.6, 12.45, 11.69], [-1.6, 11.32, 13.29], [-3.2, 10.19, 13.29], [-3.2, 9.05, 14.89], [4.8, 3.4, 14.89], [-1.6, 11.32, 16.49], [-3.2, 10.19, 16.49], [-3.2, 9.05, 18.09], [4.8, 3.4, 18.09], [-1.6, 11.32, 19.69], [-3.2, 10.19, 19.69], [-3.2, 9.05, 21.29], [4.8, 3.4, 21.29], [-1.6, 11.32, 22.89], [-3.2, 10.19, 22.88], [-3.19, 9.06, 24.48], [-1.59, 12.45, 24.49], [-1.55, 11.36, 26.12], [-3.18, 10.26, 26.08], [-3.18, 8.9, 27.37], [-1.5, 12.41, 27.79], [1.6, 2.03, 7.21], [0.0, 1.09, 6.74], [0.0, 0.0, 8.46], [1.6, 3.43, 8.48], [1.6, 2.26, 10.09], [0.0, 1.13, 10.08], [0.0, 0.0, 11.69], [1.6, 3.4, 11.69], [1.6, 2.26, 13.29], [-0.0, 1.13, 13.29], [0.0, 0.0, 14.89], [1.6, 3.4, 14.89], [1.6, 2.26, 16.49], [-0.0, 1.13, 16.49], [0.0, 0.0, 18.09], [1.6, 3.4, 18.09], [1.6, 2.26, 19.69], [-0.0, 1.13, 19.69], [0.0, 0.0, 21.29], [1.6, 3.4, 21.29], [1.6, 2.26, 22.87], [-0.0, 1.14, 22.87], [6.39, 4.53, 24.45], [1.6, 3.42, 24.45], [1.58, 2.26, 26.0], [-0.04, 1.19, 26.0], [0.0, 0.07, 27.53], [1.53, 3.36, 27.58], [1.6, 6.56, 7.21], [0.0, 5.61, 6.74], [0.0, 4.53, 8.46], [1.6, 7.95, 8.48], [1.6, 6.79, 10.09], [0.0, 5.66, 10.08], [-0.0, 4.53, 11.69], [1.6, 7.92, 11.69], [1.6, 6.79, 13.29], [-0.0, 5.66, 13.29], [-0.0, 4.53, 14.89], [1.6, 7.92, 14.89], [1.6, 6.79, 16.49], [-0.0, 5.66, 16.49], [-0.0, 4.53, 18.09], [1.6, 7.92, 18.09], [1.6, 6.79, 19.69], [-0.0, 5.66, 19.69], [-0.0, 4.53, 21.29], [1.6, 7.92, 21.29], [1.6, 6.79, 22.89], [-0.01, 5.66, 22.88], [-0.01, 4.53, 24.48], [1.6, 7.91, 24.49], [1.61, 6.78, 26.09], [0.01, 5.65, 26.07], [0.02, 4.55, 27.65], [1.57, 7.85, 27.75], [1.6, 11.08, 7.21], [0.0, 10.14, 6.74], [0.0, 9.06, 8.46], [-4.8, 7.95, 8.48], [1.6, 11.32, 10.09], [0.0, 10.18, 10.08], [-0.0, 9.05, 11.69], [-4.8, 7.92, 11.69], [1.6, 11.32, 13.29], [0.0, 10.19, 13.29], [-0.0, 9.05, 14.89], [-4.8, 7.92, 14.89], [-4.8, 6.79, 16.49], [0.0, 10.19, 16.49], [-0.0, 9.05, 18.09], [-4.8, 7.92, 18.09], [1.6, 11.32, 19.69], [0.0, 10.19, 19.69], [-0.0, 9.05, 21.29], [-4.8, 7.92, 21.29], [1.6, 11.32, 22.89], [-0.0, 10.18, 22.91], [-0.0, 9.04, 24.52], [-4.8, 7.93, 24.48], [1.59, 11.3, 26.07], [0.01, 10.19, 26.13], [0.0, 8.98, 27.69], [-4.84, 8.03, 27.58], [4.8, 6.56, 7.21], [3.2, 5.61, 6.74], [3.2, 4.53, 8.46], [-1.6, 3.43, 8.48], [4.8, 6.79, 10.09], [3.2, 5.66, 10.08], [3.2, 4.53, 11.69], [-1.6, 3.4, 11.69], [-1.6, 2.26, 13.29], [3.2, 5.66, 13.29], [3.2, 4.53, 14.89], [-1.6, 3.4, 14.89], [-1.6, 2.26, 16.49], [3.2, 5.66, 16.49], [3.2, 4.53, 18.09], [-1.6, 3.4, 18.09], [-1.6, 2.26, 19.69], [3.2, 5.66, 19.69], [3.2, 4.53, 21.29], [-1.6, 3.4, 21.29], [4.8, 6.8, 22.89], [3.21, 5.66, 22.9], [3.21, 4.53, 24.51], [-1.62, 3.4, 24.5], [-1.62, 2.3, 26.15], [3.19, 5.63, 26.16], [3.25, 4.36, 27.76], [-1.57, 3.46, 27.75], [0.24, 12.74, 50.86], [-3.15, 10.46, 50.69], [-1.96, 5.61, 50.24], [0.2, 2.52, 48.9], [4.17, 7.11, 48.8], [0.9, 11.71, 48.81], [-3.02, 7.06, 48.64], [0.9, 1.26, 46.91], [0.08, 12.65, 46.82], [-3.03, 10.56, 46.8], [0.18, 2.63, 44.99], [-3.16, 7.01, 44.96], [4.12, 6.91, 44.91], [0.2, 12.69, 43.11], [4.14, 3.73, 43.04], [0.94, 1.47, 42.97], [-3.0, 10.42, 42.9], [0.92, 4.65, 41.1], [0.04, 2.48, 41.05], [-3.02, 7.16, 41.02], [0.18, 12.81, 39.2], [-3.16, 10.4, 39.17], [-2.28, 5.78, 39.13], [0.2, 2.5, 37.33], [4.14, 7.12, 37.26], [0.94, 11.65, 37.18], [-3.0, 7.03, 37.12], [0.92, 1.25, 35.32], [0.04, 12.66, 35.27], [-3.02, 10.55, 35.24], [0.11, 2.64, 33.36], [-3.26, 7.08, 33.21], [4.04, 6.77, 33.46], [0.14, 12.7, 31.47], [4.02, 3.82, 31.29], [0.99, 1.36, 31.51], [-3.01, 10.45, 31.33], [0.81, 5.9, 29.08], [0.78, 1.64, 29.03], [-2.99, 5.95, 29.31], [0.24, 5.95, 50.86], [3.26, 8.2, 50.69], [4.44, 3.35, 50.24], [0.2, 9.31, 48.9], [-2.24, 9.38, 48.8], [0.9, 4.92, 48.81], [3.38, 4.8, 48.64], [0.9, 8.05, 46.91], [0.08, 5.86, 46.82], [3.38, 8.29, 46.8], [0.18, 9.42, 44.99], [3.24, 4.74, 44.96], [-2.28, 9.18, 44.91], [0.2, 5.9, 43.11], [-2.26, 5.99, 43.04], [0.94, 8.26, 42.97], [3.4, 8.16, 42.9], [0.92, 11.44, 41.1], [0.04, 9.27, 41.05], [3.38, 4.89, 41.02], [0.18, 6.02, 39.2], [3.24, 8.14, 39.17], [4.12, 3.52, 39.13], [0.2, 9.29, 37.33], [-2.26, 9.39, 37.26], [0.94, 4.86, 37.18], [3.4, 4.77, 37.12], [0.92, 8.04, 35.32], [0.04, 5.87, 35.27], [3.38, 8.29, 35.24], [0.17, 9.49, 33.43], [3.32, 4.56, 33.42], [-2.27, 9.22, 33.34], [0.26, 5.99, 31.49], [-2.16, 5.81, 31.59], [0.91, 8.32, 31.43], [3.37, 8.04, 31.51], [1.26, 11.53, 29.62], [-0.23, 9.68, 29.68], [3.24, 5.35, 29.54]], "relaxed_positions_A": [[-1.6, 6.56, 7.21], [-3.2, 5.61, 6.74], [-3.2, 4.53, 8.46], [-1.6, 7.95, 8.48], [-1.6, 6.79, 10.09], [-3.2, 5.66, 10.08], [-3.2, 4.53, 11.69], [-1.6, 7.92, 11.69], [-1.6, 6.79, 13.29], [-3.2, 5.66, 13.29], [-3.2, 4.53, 14.89], [-1.6, 7.92, 14.89], [-1.6, 6.79, 16.49], [-3.2, 5.66, 16.49], [-3.2, 4.53, 18.09], [-1.6, 7.92, 18.09], [-1.6, 6.79, 19.69], [-3.2, 5.66, 19.69], [-3.2, 4.53, 21.29], [-1.6, 7.92, 21.29], [-1.6, 6.79, 22.89], [-3.2, 5.66, 22.9], [3.19, 9.05, 24.5], [-1.6, 7.9, 24.5], [-1.62, 6.74, 26.09], [-3.22, 5.63, 26.14], [3.2, 8.96, 27.73], [-1.56, 7.89, 27.7], [-1.6, 11.08, 7.21], [-3.2, 10.14, 6.74], [-3.2, 9.06, 8.46], [4.8, 3.43, 8.48], [-1.6, 11.32, 10.09], [-3.2, 10.18, 10.08], [-3.2, 9.05, 11.69], [-1.6, 12.45, 11.69], [-1.6, 11.32, 13.29], [-3.2, 10.19, 13.29], [-3.2, 9.05, 14.89], [4.8, 3.4, 14.89], [-1.6, 11.32, 16.49], [-3.2, 10.19, 16.49], [-3.2, 9.05, 18.09], [4.8, 3.4, 18.09], [-1.6, 11.32, 19.69], [-3.2, 10.19, 19.69], [-3.2, 9.05, 21.29], [4.8, 3.4, 21.29], [-1.6, 11.32, 22.89], [-3.19, 10.19, 22.89], [-3.18, 9.05, 24.49], [-1.59, 12.45, 24.5], [-1.54, 11.36, 26.12], [-3.16, 10.25, 26.1], [-3.14, 8.86, 27.4], [-1.51, 12.42, 27.81], [1.6, 2.03, 7.21], [0.0, 1.09, 6.74], [0.0, 0.0, 8.46], [1.6, 3.43, 8.48], [1.6, 2.26, 10.09], [0.0, 1.13, 10.08], [0.0, 0.0, 11.69], [1.6, 3.4, 11.69], [1.6, 2.26, 13.29], [0.0, 1.13, 13.29], [0.0, 0.0, 14.89], [1.6, 3.4, 14.89], [1.6, 2.26, 16.49], [0.0, 1.13, 16.49], [0.0, 0.0, 18.09], [1.6, 3.4, 18.09], [1.6, 2.26, 19.69], [0.0, 1.13, 19.69], [0.0, 0.0, 21.29], [1.6, 3.4, 21.29], [1.61, 2.26, 22.88], [-0.0, 1.14, 22.88], [6.4, 4.54, 24.46], [1.61, 3.41, 24.46], [1.6, 2.26, 26.02], [-0.03, 1.19, 26.02], [0.02, 0.09, 27.56], [1.53, 3.39, 27.57], [1.6, 6.56, 7.21], [0.0, 5.61, 6.74], [0.0, 4.53, 8.46], [1.6, 7.95, 8.48], [1.6, 6.79, 10.09], [0.0, 5.66, 10.08], [0.0, 4.53, 11.69], [1.6, 7.92, 11.69], [1.6, 6.79, 13.29], [0.0, 5.66, 13.29], [0.0, 4.53, 14.89], [1.6, 7.92, 14.89], [1.6, 6.79, 16.49], [0.0, 5.66, 16.49], [0.0, 4.53, 18.09], [1.6, 7.92, 18.09], [1.6, 6.79, 19.69], [0.0, 5.66, 19.69], [0.0, 4.53, 21.29], [1.6, 7.92, 21.29], [1.6, 6.79, 22.89], [-0.0, 5.66, 22.89], [-0.01, 4.52, 24.48], [1.61, 7.91, 24.5], [1.6, 6.77, 26.1], [0.01, 5.64, 26.07], [0.0, 4.54, 27.67], [1.56, 7.85, 27.75], [1.6, 11.08, 7.21], [0.0, 10.14, 6.74], [0.0, 9.06, 8.46], [-4.8, 7.95, 8.48], [1.6, 11.32, 10.09], [0.0, 10.18, 10.08], [0.0, 9.05, 11.69], [-4.8, 7.92, 11.69], [1.6, 11.32, 13.29], [0.0, 10.19, 13.29], [0.0, 9.05, 14.89], [-4.8, 7.92, 14.89], [-4.8, 6.79, 16.49], [0.0, 10.19, 16.49], [0.0, 9.05, 18.09], [-4.8, 7.92, 18.09], [1.6, 11.32, 19.69], [0.0, 10.19, 19.69], [0.0, 9.05, 21.29], [-4.8, 7.92, 21.29], [1.6, 11.32, 22.89], [0.0, 10.18, 22.91], [0.0, 9.04, 24.52], [-4.8, 7.94, 24.49], [1.6, 11.3, 26.06], [0.01, 10.19, 26.12], [0.01, 8.99, 27.65], [-4.84, 8.01, 27.58], [4.8, 6.56, 7.21], [3.2, 5.61, 6.74], [3.2, 4.53, 8.46], [-1.6, 3.43, 8.48], [4.8, 6.79, 10.09], [3.2, 5.66, 10.08], [3.2, 4.53, 11.69], [-1.6, 3.4, 11.69], [-1.6, 2.26, 13.29], [3.2, 5.66, 13.29], [3.2, 4.53, 14.89], [-1.6, 3.4, 14.89], [-1.6, 2.26, 16.49], [3.2, 5.66, 16.49], [3.2, 4.53, 18.09], [-1.6, 3.4, 18.09], [-1.6, 2.26, 19.69], [3.2, 5.66, 19.69], [3.2, 4.53, 21.29], [-1.6, 3.4, 21.29], [4.8, 6.8, 22.9], [3.21, 5.66, 22.9], [3.21, 4.53, 24.51], [-1.62, 3.39, 24.51], [-1.62, 2.31, 26.16], [3.2, 5.64, 26.16], [3.24, 4.37, 27.75], [-1.58, 3.39, 27.85], [0.22, 12.71, 50.84], [-3.17, 10.43, 50.68], [-1.98, 5.58, 50.22], [0.18, 2.49, 48.89], [4.14, 7.08, 48.79], [0.88, 11.68, 48.8], [-3.05, 7.03, 48.63], [0.88, 1.23, 46.89], [0.05, 12.62, 46.8], [-3.05, 10.52, 46.79], [0.16, 2.6, 44.97], [-3.19, 6.98, 44.94], [4.09, 6.88, 44.9], [0.18, 12.66, 43.1], [4.12, 3.7, 43.03], [0.91, 1.43, 42.96], [-3.03, 10.39, 42.89], [0.89, 4.62, 41.09], [0.01, 2.45, 41.04], [-3.04, 7.13, 41.01], [0.16, 12.78, 39.19], [-3.19, 10.37, 39.16], [-2.31, 5.75, 39.11], [0.18, 2.47, 37.31], [4.12, 7.09, 37.25], [0.91, 11.62, 37.17], [-3.03, 7.0, 37.11], [0.89, 1.22, 35.31], [0.01, 12.63, 35.26], [-3.04, 10.52, 35.23], [0.1, 2.59, 33.36], [-3.25, 7.04, 33.29], [4.02, 6.71, 33.43], [0.15, 12.62, 31.53], [4.02, 3.78, 31.24], [0.94, 1.3, 31.47], [-3.04, 10.4, 31.33], [0.74, 5.91, 29.08], [0.85, 1.57, 29.02], [-3.04, 5.92, 29.36], [0.22, 5.92, 50.84], [3.23, 8.17, 50.68], [4.42, 3.32, 50.22], [0.18, 9.28, 48.89], [-2.26, 9.34, 48.79], [0.88, 4.89, 48.8], [3.35, 4.77, 48.63], [0.88, 8.02, 46.89], [0.05, 5.83, 46.8], [3.35, 8.26, 46.79], [0.16, 9.39, 44.97], [3.22, 4.71, 44.94], [-2.31, 9.15, 44.9], [0.18, 5.87, 43.1], [-2.29, 5.96, 43.03], [0.91, 8.22, 42.96], [3.38, 8.13, 42.89], [0.89, 11.41, 41.09], [0.01, 9.24, 41.04], [3.36, 4.86, 41.01], [0.16, 5.99, 39.19], [3.22, 8.11, 39.16], [4.09, 3.49, 39.11], [0.18, 9.26, 37.31], [-2.29, 9.36, 37.25], [0.91, 4.83, 37.17], [3.38, 4.73, 37.11], [0.89, 8.01, 35.31], [0.01, 5.84, 35.26], [3.36, 8.26, 35.23], [0.16, 9.45, 33.43], [3.32, 4.5, 33.4], [-2.29, 9.18, 33.33], [0.24, 5.96, 31.5], [-2.18, 5.8, 31.61], [0.9, 8.3, 31.4], [3.37, 8.03, 31.52], [1.23, 11.51, 29.62], [-0.26, 9.67, 29.67], [3.24, 5.36, 29.55]], "largest_force_eV_per_A": 0.049}, "notes_on_the_results": {"warnings": ["The joined cell has rearranged, moving an atom of Ga in Ga₂Se₃ by 1.4 Å, and another search could end elsewhere.", "The crystals have begun to react or mix, and the values include that. These atoms have lost at least half of their shortest bonds to their own crystal, and are bonded to the other: 1 Se of Ga₂Se₃ (from Ga to B)."]}, "run_times": ["structure search with the learned potential PET-MAD and D3 (248 atoms): 630 s on 16 vCPUs (AMD EPYC).", "r²SCAN+rVV10 potentials and edges of a bulk crystal in our DFT code, 2 runs (2 to 10 atoms): 6 to 39 s each on 16 vCPUs (AMD EPYC, Intel Xeon).", "HSE06 band edges of a bulk crystal in our DFT code, 2 runs (2 to 10 atoms): 7 to 19 s each on 16 vCPUs (AMD EPYC, Intel Xeon).", "r²SCAN+rVV10 relaxation of a slab in our DFT code, 3 runs (80 to 248 atoms): 88 to 1,069 s each on 16 vCPUs (Intel Xeon).", "r²SCAN+rVV10 single point of a slab in our DFT code, 3 runs (80 to 248 atoms): 91 to 396 s each on 16 vCPUs (Intel Xeon)."]}